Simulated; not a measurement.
{"formula": "BaPdPt2", "space_group": "R-3m", "property": "Bader charges", "method": {"name": "r²SCAN, with Bader's analysis of the density", "program": "our DFT code", "known_error": "In our tests on over 100 crystals, our DFT code's and VASP's mean charges of an element differed by 0.01 e in the median, and by about 0.3 e at most, in perchlorates, where our DFT code's match a calculation with all the electrons."}, "notes": ["Sites are numbered by element in the order of the structure's list, and are given only where an element's atoms differ by 0.05 e or more.", "A Bader charge is not an oxidation state: in a salt it's usually smaller, and in an alloy it also counts how the atoms share the space.", "Our own script averages the atoms' charges, and gives any maximum of the density on a bond between two like atoms of a non-metal or metalloid to those atoms.", "Electrons between the atoms, as in an electride, count as an atom's unless the density has a maximum there.", "The values leave out spin–orbit coupling."], "values": {"mean_charges_e": {"Ba": 1.27, "Pd": -0.18, "Pt": -0.55}, "charges_of_unlike_sites_e": {"Ba1": 1.34, "Ba2": 1.24, "Pd1": -0.31, "Pd2": -0.11}, "mean_basin_volumes_Å3": {"Ba": 22.1, "Pd": 17.5, "Pt": 20.7}}, "structure": {"cell": {"a": 5.545, "c": 27.383}, "sites": [["Ba", "3a", 0, 0, 0], ["Ba", "6c", 0, 0, 0.1405], ["Pd", "3b", 0, 0, 0.5], ["Pd", "6c", 0, 0, 0.3317], ["Pt", "18h", 0.1668, 0.8332, 0.415]], "relaxed_in": "r²SCAN", "starting_structure": "a guess, made by putting other elements into another crystal's structure, and relaxing or resizing it with learned potentials"}, "ground_state": {"method": "r²SCAN", "program": "our DFT code", "energy_above_hull_meV_per_atom": 0, "magnetic_order": "none"}, "run_times": {"this_property": ["Our DFT code, r²SCAN single point with Bader charges (12 atoms, 392 k-points): 78 s on 4 vCPUs (Intel Xeon)."]}}